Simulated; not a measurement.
{"material": "Fm-3m Ir(111) on P-3m1 HfS₂(0001)", "family": "metals on semiconductors and insulators", "design": {"substrate": "HfS2", "film": "Ir", "fit": 1}, "method": "One abrupt interface between two stoichiometric slabs in vacuum, at 0 K, with the film strained to the substrate. Indices are on the axes of each space group's standard setting. Each crystal was relaxed beforehand in r²SCAN+rVV10 in VASP. The learned potential PET-MAD ranked its faces and endings, and with D3 chose the arrangement, and but for magnetic metals and some other magnets set the film's thinning and inner displacements and each slab's far face, which DFT holds as they are. r²SCAN+rVV10 in our DFT code (PAW, 480 eV, dipole correction) relaxed up to 6 Å on each side of the interface, and the same atoms of each slab alone, for up to three pairs of endings. The values are those of the pair with the highest work of separation less the cost of its two cuts, which is the potential's less what the bare slabs gain in DFT. Band edges are those of the unstrained bulk crystals in HSE06, plus any spin–orbit shift from r²SCAN in VASP, lined up by the atoms' potentials in each slab's middle, and followed to the interface along any field there.", "check_against_measurements": {"summary": "The barriers were compared with published measurements on 249 pairs, whatever face was measured and with a pair's two barriers related by its measured gap, and were 0.45 eV off for electrons and 0.53 for holes (root mean square), with the largest misses on wide gaps. Their differences between two substrates under one metal beat predicting none, though for electrons only narrowly without the gaps of over 5 eV, but those between two metals on one substrate didn't: they were 0.44 eV off against 0.38, though 70% of those measured at 0.2 eV or more had the right sign. The works were compared with those of 62 pairs, mostly from liquid drops on ceramics or glass and then raised by 28% (the median by which the solid metals' calculated surface energies exceed their liquids' measured surface tensions), and were 0.76 J/m² too high on average, most of all on nitrides, SiC and diamond, and their differences were worse than predicting none (1.04 against 0.54 J/m²). The dipole is unchecked. Where two metals' barriers were calculated to differ by 0.65 eV or more, the measured difference was typically a third of that, so a ranking of metals is the calculation's, and may not hold in real contacts. The 25 electron barriers that were calculated at 0.6 eV or less, with 1.5 eV or more for holes, were 0.5 eV too low on average. About a fifth of the library was added after this comparison: most of its magnets, ordered alloys and semimetals, every crystal of over 24 atoms, and those with Pr, Nd or a noble gas. Eleven electron barriers with those metals, seven of them Cr's, were then 0.77 eV off, or 0.43 without Cr on BN, which was 2.2 eV too low. Three more were stopped unfinished.", "properties": {"electron barrier": {"bar": "missed, with an error in a change of substrate of 0.63 eV, against a bar of 0.40 and 1.31 for predicting no change", "least_change_taken_as_resolved": "0.65 eV"}, "hole barrier": {"bar": "missed, with an error in a change of substrate of 0.80 eV, against a bar of 0.40 and 1.71 for predicting no change", "least_change_taken_as_resolved": "0.8 eV"}}, "failed": {"a barrier's change between two metals on one substrate": "an error of 0.44 eV, against a bar of 0.40 and 0.38 for predicting no change", "work of separation": "an error in a change of 1.04 J/m², against a bar of 0.45 and 0.54 for predicting no change"}}, "known_limit": "Against measurements of liquid metals on crystals with a gap, this method's works of separation did worse than predicting no change. They are those of ideal, clean faces, and can be many times the measured ones, above all on diamond, SiC and nitrides.", "warnings": ["Nothing tests how far the two crystals would react in time, or whether this interface could be grown. Other faces, endings or oxygen contents can give very different values."], "substrate": {"formula": "HfS2", "space_group": "P-3m1", "lattice_lengths_A": [3.63, 3.63, 5.885], "face": "(0001)", "cells_in_the_ending": 1, "outer_planes_before_relaxing": "S, Hf at 1.4 Å, S at 2.9 Å", "on_the_relaxed_bare_face": "each element's outermost atom lies at a depth of 0.0 Å for S and 1.4 Å for Hf", "hse06_gap_eV": 1.85, "r2scan_rvv10_gap_without_spin_orbit_coupling_eV": 1.33, "spin_orbit_coupling_included": true, "bare_ionisation_energy_eV": 6.81, "bare_electron_affinity_eV": 4.96}, "film": {"formula": "Ir", "space_group": "Fm-3m", "lattice_lengths_A": [3.833, 3.833, 3.833], "face": "(111)", "cells_in_the_ending": 1, "outer_planes_before_relaxing": "Ir, Ir at 2.2 Å", "note": "The lattice lengths are the unstrained crystal's, and the bare levels the strained film's.", "bare_work_function_eV": 5.6}, "fit": "7 cells of Ir(111) on 4 of HfS₂(0001), with [3-1-2] along [11-20], in 45.6 Å² and 90 atoms; the film is strained by +1.2% and +1.2% in the plane and −0.5% along its normal", "values": {"electron_barrier_eV": 0.32, "hole_barrier_eV": 1.53, "work_of_separation_J_per_m2": 1.11, "shortest_distance_across_A": 2.33, "interface_dipole_eV": 0.32}, "standard_errors": {}, "definitions": {"electron_barrier_eV": "The substrate's conduction edge less the Fermi level.", "hole_barrier_eV": "The Fermi level less the substrate's valence edge.", "work_of_separation_J_per_m2": "The energy to part the interface into two relaxed slabs, with the film still strained.", "shortest_distance_across_A": "The shortest distance between an atom of the substrate and one of the film.", "interface_dipole_eV": "How far joining raises the film's levels against the substrate's, from where a common vacuum level puts them."}, "search": ["the learned potential PET-MAD, with D3's dispersion, relaxed 32 placings, and has a work of separation of 1.27 J/m² for this one", "HfS₂ ends, before relaxing and in one cell of its face, in S, Hf at 1.4 Å, S at 2.9 Å"], "other_endings": [], "bonding": "shortest distance across 2.33 Å (Ir–S, the film's atom first); contacts within 1.17 times their covalent radii and 0.7 Å of both atoms' shortest: Ir–S 13.1 per nm² at 2.33–2.63 Å", "structure": {"cell_A": [[7.26, 0.0, 0.0], [-3.63, 6.287, 0.0], [0.0, 0.0, 48.0]], "symbols": "S Hf S S Hf S S Hf S S Hf S S Hf S S Hf S S Hf S S Hf S S Hf S S Hf S S Hf S S Hf S S Hf S S Hf S S Hf S S Hf S Ir Ir Ir Ir Ir Ir Ir Ir Ir Ir Ir Ir Ir Ir Ir Ir Ir Ir Ir Ir Ir Ir Ir Ir Ir Ir Ir Ir Ir Ir Ir Ir Ir Ir Ir Ir Ir Ir Ir Ir Ir Ir", "substrate_atoms": 48, "positions_from_the_learned_potential_A": [[1.81, 1.04, 7.17], [3.62, 6.27, 8.6], [-0.0, 2.09, 10.04], [1.81, 1.05, 13.05], [0.0, 0.0, 14.48], [-0.0, 2.1, 15.92], [1.81, 1.05, 18.93], [0.0, 0.0, 20.37], [-0.0, 2.1, 21.8], [1.85, 1.01, 24.83], [7.23, 0.03, 26.21], [-0.04, 2.23, 27.6], [-0.0, 4.18, 7.17], [5.44, 3.13, 8.6], [-1.82, 5.23, 10.04], [-0.0, 4.19, 13.05], [5.44, 3.14, 14.48], [-1.81, 5.24, 15.92], [-0.0, 4.19, 18.93], [5.44, 3.14, 20.37], [-1.81, 5.24, 21.8], [0.09, 4.21, 24.72], [-1.8, 3.14, 25.94], [-1.9, 5.12, 27.58], [5.44, 1.04, 7.17], [-0.01, 6.27, 8.6], [3.63, 2.09, 10.04], [5.44, 1.05, 13.05], [3.63, 0.0, 14.48], [3.63, 2.1, 15.92], [5.44, 1.05, 18.93], [3.63, 0.0, 20.37], [3.63, 2.1, 21.8], [5.42, 0.95, 24.73], [0.02, 6.2, 26.27], [3.79, 2.08, 27.58], [3.63, 4.18, 7.17], [1.81, 3.13, 8.6], [1.81, 5.23, 10.04], [3.63, 4.19, 13.05], [1.81, 3.14, 14.48], [1.81, 5.24, 15.92], [3.63, 4.19, 18.93], [1.81, 3.14, 20.37], [1.81, 5.24, 21.8], [3.6, 4.24, 24.7], [1.88, 3.13, 26.18], [1.87, 5.17, 27.74], [3.85, 3.6, 40.83], [-1.85, 3.3, 38.69], [-2.37, 4.8, 36.5], [3.85, 3.6, 34.27], [-1.85, 3.29, 32.04], [-2.33, 4.81, 29.86], [1.26, 2.7, 40.83], [2.82, 2.4, 38.69], [2.3, 3.9, 36.5], [1.26, 2.7, 34.26], [2.82, 2.44, 32.09], [2.29, 3.92, 29.91], [3.34, 0.9, 40.83], [4.89, 0.61, 38.69], [4.37, 2.1, 36.5], [3.34, 0.91, 34.27], [4.88, 0.62, 32.1], [4.33, 2.11, 29.85], [5.93, 1.8, 40.83], [0.22, 1.5, 38.69], [-0.3, 3.0, 36.5], [5.93, 1.8, 34.27], [0.2, 1.49, 32.11], [-0.29, 2.94, 29.86], [0.74, 0.01, 40.83], [-1.33, 6.0, 38.69], [1.78, 1.2, 36.5], [-2.88, 6.28, 34.26], [-1.3, 5.98, 32.1], [1.78, 1.2, 30.0], [-0.81, 4.5, 40.83], [0.74, 4.2, 38.69], [0.22, 5.69, 36.5], [-0.81, 4.49, 34.27], [0.73, 4.18, 32.09], [0.21, 5.7, 29.96], [1.78, 5.39, 40.83], [3.33, 5.1, 38.69], [6.44, 0.31, 36.5], [1.78, 5.39, 34.28], [3.36, 5.08, 32.09], [6.46, 0.31, 29.98]], "relaxed_positions_A": [[1.81, 1.04, 7.17], [3.62, 6.27, 8.6], [-0.0, 2.09, 10.04], [1.81, 1.05, 13.05], [0.0, 0.0, 14.48], [0.0, 2.1, 15.92], [1.81, 1.05, 18.93], [0.0, 0.0, 20.37], [0.0, 2.1, 21.8], [1.82, 1.11, 24.92], [7.21, 0.12, 26.31], [-0.1, 2.33, 27.61], [-0.0, 4.18, 7.17], [5.44, 3.13, 8.6], [-1.82, 5.23, 10.04], [0.0, 4.19, 13.05], [5.44, 3.14, 14.48], [-1.81, 5.24, 15.92], [0.0, 4.19, 18.93], [5.44, 3.14, 20.37], [-1.81, 5.24, 21.8], [0.1, 4.29, 24.77], [-1.81, 3.2, 25.89], [-1.92, 5.12, 27.61], [5.44, 1.04, 7.17], [-0.01, 6.27, 8.6], [3.63, 2.09, 10.04], [5.44, 1.05, 13.05], [3.63, 0.0, 14.48], [3.63, 2.1, 15.92], [5.44, 1.05, 18.93], [3.63, 0.0, 20.37], [3.63, 2.1, 21.8], [5.41, 0.99, 24.77], [-0.03, 6.27, 26.35], [3.82, 2.17, 27.6], [3.63, 4.18, 7.17], [1.81, 3.13, 8.6], [1.81, 5.23, 10.04], [3.63, 4.19, 13.05], [1.81, 3.14, 14.48], [1.81, 5.24, 15.92], [3.63, 4.19, 18.93], [1.81, 3.14, 20.37], [1.81, 5.24, 21.8], [3.55, 4.33, 24.76], [1.88, 3.22, 26.3], [1.83, 5.3, 27.86], [3.87, 3.55, 40.81], [-1.83, 3.25, 38.66], [-2.35, 4.75, 36.47], [3.87, 3.56, 34.26], [-1.83, 3.25, 32.05], [-2.32, 4.77, 29.87], [1.28, 2.65, 40.81], [2.83, 2.36, 38.66], [2.31, 3.85, 36.47], [1.27, 2.66, 34.26], [2.82, 2.39, 32.07], [2.29, 3.84, 29.9], [3.35, 0.86, 40.81], [4.91, 0.56, 38.66], [4.39, 2.06, 36.47], [3.35, 0.87, 34.26], [4.9, 0.57, 32.07], [4.34, 2.07, 29.87], [5.94, 1.76, 40.81], [0.24, 1.46, 38.66], [-0.28, 2.95, 36.47], [5.94, 1.76, 34.26], [0.22, 1.43, 32.08], [-0.28, 2.9, 29.87], [0.76, -0.04, 40.81], [-1.32, 5.95, 38.66], [1.79, 1.16, 36.47], [-2.87, 6.24, 34.26], [-1.28, 5.95, 32.08], [1.8, 1.16, 29.98], [-0.8, 4.45, 40.81], [0.76, 4.15, 38.66], [0.24, 5.65, 36.47], [-0.8, 4.46, 34.26], [0.75, 4.14, 32.07], [0.23, 5.67, 29.91], [1.8, 5.35, 40.81], [3.35, 5.05, 38.66], [6.46, 0.26, 36.47], [1.79, 5.35, 34.26], [3.36, 5.04, 32.07], [6.49, 0.25, 29.91]], "largest_force_eV_per_A": 0.054}, "run_times": ["structure search with the learned potential PET-MAD and D3 (90 atoms): 80 s on 16 vCPUs (AMD EPYC).", "r²SCAN+rVV10 potentials and edges of a bulk crystal in our DFT code (3 atoms): 5 s on 16 vCPUs (AMD EPYC).", "HSE06 band edges of a bulk crystal in our DFT code (3 atoms): 8 s on 16 vCPUs (AMD EPYC).", "r²SCAN+rVV10 relaxation of a slab in our DFT code, 3 runs (42 to 90 atoms): 23 to 591 s each on 16 vCPUs (AMD EPYC, Intel Xeon).", "r²SCAN+rVV10 single point of a slab in our DFT code, 3 runs (42 to 90 atoms): 37 to 559 s each on 16 vCPUs (AMD EPYC)."]}